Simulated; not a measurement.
{"material": "Fd-3m LaRh₂(100) on P4₂/nmc Zn₃P₂(001)", "family": "metals on semiconductors and insulators", "design": {"substrate": "Zn3P2", "film": "LaRh2", "fit": 1}, "method": "One abrupt interface between two stoichiometric slabs in vacuum, at 0 K, with the film strained to the substrate. Indices are on the axes of each space group's standard setting. Each crystal was relaxed beforehand in r²SCAN+rVV10 in VASP. The learned potential PET-MAD ranked its faces and endings, and with D3 chose the arrangement, and but for magnetic metals and some other magnets set the film's thinning and inner displacements and each slab's far face, which DFT holds as they are. r²SCAN+rVV10 in our DFT code (PAW, 480 eV, dipole correction) relaxed up to 6 Å on each side of the interface, and the same atoms of each slab alone, for up to three pairs of endings. The values are those of the pair with the highest work of separation less the cost of its two cuts, which is the potential's less what the bare slabs gain in DFT. Band edges are those of the unstrained bulk crystals in HSE06, plus any spin–orbit shift from r²SCAN in VASP, lined up by the atoms' potentials in each slab's middle, and followed to the interface along any field there.", "check_against_measurements": {"summary": "The barriers were compared with published measurements on 249 pairs, whatever face was measured and with a pair's two barriers related by its measured gap, and were 0.45 eV off for electrons and 0.53 for holes (root mean square), with the largest misses on wide gaps. Their differences between two substrates under one metal beat predicting none, though for electrons only narrowly without the gaps of over 5 eV, but those between two metals on one substrate didn't: they were 0.44 eV off against 0.38, though 70% of those measured at 0.2 eV or more had the right sign. The works were compared with those of 62 pairs, mostly from liquid drops on ceramics or glass and then raised by 28% (the median by which the solid metals' calculated surface energies exceed their liquids' measured surface tensions), and were 0.76 J/m² too high on average, most of all on nitrides, SiC and diamond, and their differences were worse than predicting none (1.04 against 0.54 J/m²). The dipole is unchecked. Where two metals' barriers were calculated to differ by 0.65 eV or more, the measured difference was typically a third of that, so a ranking of metals is the calculation's, and may not hold in real contacts. The 25 electron barriers that were calculated at 0.6 eV or less, with 1.5 eV or more for holes, were 0.5 eV too low on average. About a fifth of the library was added after this comparison: most of its magnets, ordered alloys and semimetals, every crystal of over 24 atoms, and those with Pr, Nd or a noble gas. Eleven electron barriers with those metals, seven of them Cr's, were then 0.77 eV off, or 0.43 without Cr on BN, which was 2.2 eV too low. Three more were stopped unfinished.", "properties": {"electron barrier": {"bar": "missed, with an error in a change of substrate of 0.63 eV, against a bar of 0.40 and 1.31 for predicting no change", "least_change_taken_as_resolved": "0.65 eV"}, "hole barrier": {"bar": "missed, with an error in a change of substrate of 0.80 eV, against a bar of 0.40 and 1.71 for predicting no change", "least_change_taken_as_resolved": "0.8 eV"}}, "failed": {"a barrier's change between two metals on one substrate": "an error of 0.44 eV, against a bar of 0.40 and 0.38 for predicting no change", "work of separation": "an error in a change of 1.04 J/m², against a bar of 0.45 and 0.54 for predicting no change"}}, "known_limit": "Against measurements of liquid metals on crystals with a gap, this method's works of separation did worse than predicting no change. They are those of ideal, clean faces, and can be many times the measured ones, above all on diamond, SiC and nitrides.", "warnings": ["Only those faces of Zn₃P₂ that have small cells were tried, so it may have one of lower energy.", "Nothing tests how far the two crystals would react in time, or whether this interface could be grown. Other faces, endings or oxygen contents can give very different values."], "caution": "Some of these results are doubtful; see the notes after them.", "substrate": {"formula": "Zn3P2", "space_group": "P4_2/nmc", "lattice_lengths_A": [7.996, 7.996, 11.306], "face": "(001)", "cells_in_the_ending": 1, "outer_planes_before_relaxing": "P₂, Zn₂ at 1.2 Å, Zn₄ at 1.6 Å, P₄ at 2.9 Å (the cut goes through a plane of P₄, and leaves it partly filled, with P₂)", "on_the_relaxed_bare_face": "each element's outermost atom lies at a depth of 0.0 Å for P and 0.3 Å for Zn", "hse06_gap_eV": 1.17, "r2scan_rvv10_gap_without_spin_orbit_coupling_eV": 0.67, "spin_orbit_coupling_included": true, "bare_ionisation_energy_eV": 4.74, "bare_electron_affinity_eV": 3.57}, "film": {"formula": "LaRh2", "space_group": "Fd-3m", "lattice_lengths_A": [7.628, 7.628, 7.628], "face": "(100)", "cells_in_the_ending": 1, "outer_planes_before_relaxing": "Rh₂, La at 1.0 Å, Rh₂ at 1.9 Å, La at 2.9 Å", "on_the_relaxed_bare_face": "each element's outermost atom lies at a depth of 0.0 Å for Rh and 0.3 Å for La", "note": "The lattice lengths are the unstrained crystal's, and the bare levels the strained film's.", "bare_work_function_eV": 4.05}, "fit": "2 cells of LaRh₂(100) on 1 of Zn₃P₂(001), with [010] along [100], in 63.9 Å² and 122 atoms; the film is strained by +4.8% and +4.8% in the plane and −6.5% along its normal", "values": {"electron_barrier_eV": 0.65, "hole_barrier_eV": 0.52, "work_of_separation_J_per_m2": 2.54, "shortest_distance_across_A": 2.2, "interface_dipole_eV": -0.17}, "standard_errors": {"work_of_separation_J_per_m2": 0.05, "electron_barrier_eV": 0.03, "hole_barrier_eV": 0.03, "interface_dipole_eV": 0.44, "shortest_distance_across_A": 0.02}, "definitions": {"electron_barrier_eV": "The substrate's conduction edge less the Fermi level.", "hole_barrier_eV": "The Fermi level less the substrate's valence edge.", "work_of_separation_J_per_m2": "The energy to part the interface into two relaxed slabs, with the film still strained.", "shortest_distance_across_A": "The shortest distance between an atom of the substrate and one of the film.", "interface_dipole_eV": "How far joining raises the film's levels against the substrate's, from where a common vacuum level puts them.", "standard_errors": "Rough allowances for tied endings, a field in a slab, charge in r²SCAN's bands or a semimetal's gap on the k-mesh. They aren't statistical, and leave out the method's own error."}, "search": ["the learned potential PET-MAD, with D3's dispersion, relaxed 48 placings of 6 pairs of endings, and has a work of separation of 2.64 J/m² for this one", "Zn₃P₂ ends, before relaxing and in one cell of its face, in P₂, Zn₂ at 1.2 Å, Zn₄ at 1.6 Å, P₄ at 2.9 Å (the cut goes through a plane of P₄, and leaves it partly filled, with P₂)", "LaRh₂ ends, before relaxing and in one cell of its face, in Rh₂, La at 1.0 Å, Rh₂ at 1.9 Å, La at 2.9 Å"], "other_endings": ["in the same DFT with LaRh₂ ending in Rh, La at 1.0 Å, Rh₂ at 1.9 Å, La at 2.9 Å (the cut goes through a plane of Rh₂, and leaves it partly filled, with Rh), which ranks 0.05 J/m² behind: electron barrier 0.72 eV, hole barrier 0.45 eV, dipole −1.06 eV and work of separation 2.64 J/m², with a bare work function of 3.23 eV for LaRh₂ and Rh–P nearest across (its joined cell's furthest atom, of Zn, moved 1.99 Å; less sure, for a rearranged joined cell, a rearranged bare slab and the start of a reaction or of mixing)", "in the same DFT with LaRh₂ ending in La, Rh₂ at 1.0 Å, La at 1.9 Å, Rh₂ at 2.9 Å, which ranks 0.22 J/m² behind: electron barrier 0.87 eV, hole barrier 0.30 eV, dipole −1.86 eV and work of separation 2.31 J/m², with a bare work function of 2.57 eV for LaRh₂ and Rh–P nearest across (its joined cell's furthest atom, of Zn, moved 2.38 Å; less sure, for a rearranged joined cell, a rearranged bare slab and the start of a reaction or of mixing)", "another pair of endings ties with the first, in this ranking or in the potential's alone, so its values could have come first"], "bonding": "shortest distance across 2.20 Å (Rh–P, the film's atom first); contacts within 1.17 times their covalent radii and 0.7 Å of both atoms' shortest: Rh–P 9.4 per nm² at 2.20–2.35 Å, Rh–Zn 20.3 per nm² at 2.51–3.09 Å, La–Zn 1.6 per nm² at 3.28 Å, La–P 3.1 per nm² at 3.53–3.56 Å", "structure": {"cell_A": [[7.996, 0.0, 0.0], [0.0, 7.996, 0.0], [0.0, 0.0, 48.0]], "symbols": "P P Zn Zn Zn Zn Zn Zn P P P P Zn Zn Zn Zn Zn Zn P P P P Zn Zn Zn Zn Zn Zn P P P P Zn Zn Zn Zn Zn Zn P P P P Zn Zn Zn Zn Zn Zn P P P P Zn Zn Zn Zn Zn Zn P P P P Zn Zn Zn Zn Zn Zn P P P P Zn Zn Zn Zn Zn Zn P P La Rh Rh La Rh Rh La Rh Rh La Rh Rh La Rh Rh La Rh Rh La Rh Rh La Rh Rh La Rh Rh La Rh Rh La Rh Rh La Rh Rh La Rh Rh La Rh Rh", "substrate_atoms": 80, "positions_from_the_learned_potential_A": [[7.99, 0.0, 6.69], [7.99, 4.0, 6.82], [7.98, 6.02, 7.82], [7.96, 1.98, 7.82], [1.62, 0.01, 8.46], [6.36, 0.0, 8.47], [6.42, 4.0, 8.67], [1.56, 4.0, 8.67], [5.98, 1.95, 9.72], [2.01, 1.95, 9.72], [2.01, 6.05, 9.71], [5.98, 6.04, 9.72], [3.99, 5.74, 10.94], [3.99, 2.25, 10.95], [0.0, 2.23, 11.02], [0.0, 5.76, 11.02], [6.02, 7.99, 11.39], [1.98, 7.99, 11.39], [4.0, 0.0, 12.49], [4.0, 4.0, 12.5], [0.0, 0.0, 12.58], [0.0, 4.0, 12.59], [5.97, 4.0, 13.71], [2.02, 4.0, 13.71], [4.0, 1.74, 14.06], [4.0, 6.26, 14.06], [0.0, 6.26, 14.16], [0.0, 1.74, 14.16], [5.97, 2.03, 15.37], [2.03, 2.03, 15.37], [2.03, 5.97, 15.37], [5.97, 5.97, 15.37], [6.26, 0.0, 16.57], [1.74, 0.0, 16.57], [1.74, 4.0, 16.67], [6.26, 4.0, 16.67], [4.0, 5.97, 17.02], [4.0, 2.02, 17.02], [4.0, 0.0, 18.14], [0.0, 0.0, 18.15], [4.0, 4.0, 18.23], [0.0, 4.0, 18.25], [0.0, 6.02, 19.36], [0.0, 1.97, 19.36], [2.26, 0.0, 19.71], [5.74, 0.0, 19.71], [5.74, 4.0, 19.81], [2.26, 4.0, 19.81], [6.03, 1.97, 21.02], [1.97, 1.97, 21.02], [1.97, 6.03, 21.02], [6.03, 6.03, 21.02], [4.0, 5.74, 22.23], [4.0, 2.26, 22.23], [0.0, 2.26, 22.33], [0.0, 5.74, 22.33], [6.02, 0.0, 22.68], [1.97, 0.0, 22.68], [4.0, 0.0, 23.79], [4.05, 3.97, 23.86], [0.01, 0.09, 23.83], [7.93, 3.98, 23.92], [5.98, 3.8, 25.26], [2.01, 3.93, 25.0], [4.07, 1.56, 25.52], [4.03, 6.09, 25.14], [7.76, 6.21, 25.19], [0.19, 1.74, 25.51], [6.15, 1.77, 26.7], [2.21, 2.23, 26.81], [1.77, 5.95, 26.43], [6.01, 5.74, 26.81], [7.09, 7.67, 27.8], [1.72, 0.07, 27.5], [0.6, 4.97, 28.44], [6.73, 3.27, 28.49], [3.84, 6.08, 27.64], [4.67, 0.91, 28.46], [3.11, 7.43, 29.66], [3.57, 3.68, 28.23], [5.01, 1.38, 41.31], [2.65, 1.13, 40.37], [4.76, 7.01, 40.36], [3.78, 4.16, 39.48], [4.59, 0.97, 38.51], [2.58, 6.95, 38.78], [1.75, 2.12, 37.66], [6.72, 1.08, 36.88], [4.71, 3.09, 36.87], [3.69, 0.06, 35.96], [0.7, 1.07, 35.07], [2.68, 3.07, 35.06], [5.68, 2.07, 34.1], [2.71, 1.12, 33.25], [4.74, 7.06, 33.27], [3.62, 4.08, 32.42], [4.36, 0.62, 31.16], [2.48, 6.88, 31.85], [1.52, 2.19, 30.19], [6.74, 1.0, 29.95], [4.65, 2.93, 30.01], [1.01, 5.37, 41.31], [6.65, 5.13, 40.37], [0.76, 3.01, 40.36], [7.78, 0.16, 39.48], [0.59, 4.96, 38.51], [6.57, 2.95, 38.78], [5.75, 6.12, 37.66], [2.72, 5.07, 36.88], [0.71, 7.09, 36.87], [7.69, 4.06, 35.96], [4.69, 5.07, 35.07], [6.68, 7.06, 35.06], [1.63, 6.04, 34.28], [6.68, 5.07, 33.26], [0.71, 3.05, 33.25], [7.69, 0.03, 32.39], [0.61, 5.0, 31.38], [6.79, 3.13, 31.45], [5.88, 5.87, 30.26], [2.79, 5.12, 29.77], [0.81, 7.22, 29.72]], "relaxed_positions_A": [[7.99, 0.0, 6.69], [7.99, 4.0, 6.82], [7.98, 6.02, 7.82], [7.96, 1.98, 7.82], [1.62, 0.01, 8.46], [6.36, 0.0, 8.47], [6.42, 4.0, 8.67], [1.56, 4.0, 8.67], [5.98, 1.95, 9.72], [2.01, 1.95, 9.72], [2.01, 6.05, 9.71], [5.98, 6.04, 9.72], [3.99, 5.74, 10.94], [3.99, 2.25, 10.95], [0.0, 2.23, 11.02], [0.0, 5.76, 11.02], [6.02, 7.99, 11.39], [1.98, 7.99, 11.39], [4.0, 0.0, 12.49], [4.0, 4.0, 12.5], [0.0, 0.0, 12.58], [0.0, 4.0, 12.59], [5.97, 4.0, 13.71], [2.02, 4.0, 13.71], [4.0, 1.74, 14.06], [4.0, 6.26, 14.06], [0.0, 6.26, 14.16], [0.0, 1.74, 14.16], [5.97, 2.03, 15.37], [2.03, 2.03, 15.37], [2.03, 5.97, 15.37], [5.97, 5.97, 15.37], [6.26, 0.0, 16.57], [1.74, 0.0, 16.57], [1.74, 4.0, 16.67], [6.26, 4.0, 16.67], [4.0, 5.97, 17.02], [4.0, 2.02, 17.02], [4.0, 0.0, 18.14], [0.0, 0.0, 18.15], [4.0, 4.0, 18.23], [0.0, 4.0, 18.25], [0.0, 6.02, 19.36], [0.0, 1.97, 19.36], [2.26, 0.0, 19.71], [5.74, 0.0, 19.71], [5.74, 4.0, 19.81], [2.26, 4.0, 19.81], [6.03, 1.97, 21.02], [1.97, 1.97, 21.02], [1.97, 6.03, 21.02], [6.03, 6.03, 21.02], [4.0, 5.74, 22.23], [4.0, 2.26, 22.23], [0.0, 2.26, 22.33], [0.0, 5.74, 22.33], [6.02, 0.0, 22.68], [1.97, 0.0, 22.68], [4.0, 0.0, 23.79], [4.03, 3.97, 23.87], [0.01, 0.09, 23.84], [7.93, 3.97, 23.93], [5.96, 3.82, 25.28], [1.99, 3.98, 25.02], [4.13, 1.56, 25.52], [4.03, 6.12, 25.17], [7.74, 6.22, 25.21], [0.18, 1.78, 25.48], [6.16, 1.77, 26.69], [2.25, 2.21, 26.83], [1.74, 5.98, 26.47], [5.95, 5.79, 26.77], [7.07, 7.66, 27.84], [1.69, 0.08, 27.62], [0.62, 4.92, 28.53], [6.81, 3.18, 28.56], [3.8, 5.94, 27.69], [4.7, 0.89, 28.52], [3.13, 7.41, 29.73], [3.46, 3.57, 28.27], [5.02, 1.34, 41.41], [2.66, 1.1, 40.48], [4.77, 6.97, 40.46], [3.8, 4.12, 39.58], [4.6, 0.93, 38.61], [2.59, 6.92, 38.89], [1.76, 2.09, 37.76], [6.73, 1.04, 36.98], [4.72, 3.05, 36.97], [3.7, 0.03, 36.06], [0.71, 1.04, 35.17], [2.7, 3.03, 35.16], [5.72, 2.03, 34.22], [2.73, 1.09, 33.33], [4.75, 7.03, 33.36], [3.68, 4.06, 32.52], [4.4, 0.62, 31.24], [2.53, 6.86, 31.9], [1.54, 2.16, 30.32], [6.76, 0.95, 29.98], [4.68, 2.93, 29.99], [1.02, 5.34, 41.41], [6.66, 5.1, 40.48], [0.78, 2.98, 40.46], [7.8, 0.12, 39.58], [0.61, 4.93, 38.61], [6.59, 2.92, 38.89], [5.76, 6.09, 37.76], [2.73, 5.04, 36.98], [0.72, 7.05, 36.97], [7.7, 4.03, 36.06], [4.71, 5.03, 35.17], [6.69, 7.03, 35.16], [1.64, 6.0, 34.34], [6.71, 5.07, 33.35], [0.76, 3.05, 33.35], [7.7, 0.0, 32.44], [0.57, 4.92, 31.46], [6.7, 3.03, 31.64], [5.92, 5.81, 30.3], [2.8, 5.09, 29.85], [0.79, 7.16, 29.81]], "largest_force_eV_per_A": 0.029}, "notes_on_the_results": {"warnings": ["Zn₃P₂'s bare levels, and so the dipole, are those of its partly filled plane, and may be far from a real surface's. So may the line-up, where the crystals hardly bond.", "The joined cell has rearranged, moving an atom of Zn in Zn₃P₂ by 1.6 Å, and another search could end elsewhere.", "The crystals have begun to react or mix, and the values include that. These atoms have lost at least half of their shortest bonds to their own crystal, and are bonded to the other: 2 Zn of Zn₃P₂ (from P to Rh).", "Alone, the slab of Zn₃P₂ has rearranged, moving an atom of Zn by 1.3 Å. Its bare levels are that slab's, and the work is measured against it."]}, "run_times": ["structure search with the learned potential PET-MAD and D3 (122 atoms): 386 s on 16 vCPUs (Intel Xeon).", "r²SCAN+rVV10 potentials and edges of a bulk crystal in our DFT code (40 atoms): 21 s on 16 vCPUs (AMD EPYC).", "HSE06 band edges of a bulk crystal in our DFT code (40 atoms): 12 s on 60 vCPUs (AMD EPYC).", "r²SCAN+rVV10 relaxation of a slab in our DFT code, 7 runs (42 to 122 atoms): 77 to 308 s each on 16 vCPUs (Intel Xeon).", "r²SCAN+rVV10 single point of a slab in our DFT code, 7 runs (42 to 122 atoms): 41 to 295 s each on 16 vCPUs (AMD EPYC, Intel Xeon)."]}